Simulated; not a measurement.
{"series": "Ordered monolayers: R = 12,12,12-trifluorododecyl; bare RuAl(110); 3.99 molecules per nm²", "what_changes": "the head", "about": "These values are gathered from the members' own records, and the series may have further members that aren't given here. A pair of members is compared in the methods that have both. The methods disagree on it if two put it in opposite orders, each by more than any stated margin, and it's otherwise too close to tell if one is within that margin. Signs are counted likewise. A percentage is null where the mean size is within the margin. Agreement between methods doesn't show that they're right.", "quantities": [{"quantity": "the energy of the equation, per molecule, in eV", "methods_and_checks": ["Plane-wave PAW DFT in VASP 6.6.1, at 0 K with no vibrations. rev-vdW-DF2 relaxed the structures, and r²SCAN+rVV10, optB88-vdW and BEEF-vdW are single points on those. These calculations missed our marks against measured monolayers, as their changes of work function are off by 69 to 87%, mostly too negative, and their energies are unchecked. A second, harder search of 55 random layers found a packing over 0.1 eV lower for 3 of them, by up to 0.3 eV (16%). It moved their changes of work function, which depend strongly on the packing, by about 0.14 eV (12%) on average, and by up to 1.6 eV."], "members": [{"member": "R–COOH → RCOO* + ½ H₂", "rev-vdW-DF2": -2.29, "r²SCAN+rVV10": -2.34, "optB88-vdW": -2.78, "BEEF-vdW": -1.97}, {"member": "R–PO(OH)₂ → RPO₃H* + ½ H₂", "rev-vdW-DF2": -2.85, "r²SCAN+rVV10": -2.86, "optB88-vdW": -3.46, "BEEF-vdW": -2.49}, {"member": "R–SH → RS* + ½ H₂", "rev-vdW-DF2": -3.2, "r²SCAN+rVV10": -3.35, "optB88-vdW": -3.53, "BEEF-vdW": -2.67}], "agreement": {"margin": 0.1, "all methods": {"on_each_member's_sign": {"agree": 3, "disagree": 0}, "on_each_pair's_order": {"agree": 2, "disagree": 0, "too_close_to_tell": 1}}, "r²SCAN+rVV10 against rev-vdW-DF2": {"on_each_member's_sign": {"agree": 3, "disagree": 0}, "on_each_pair's_order": {"agree": 3, "disagree": 0}, "mean_difference": -0.07, "mean_absolute_difference_as_percent_of_the_mean_size": 2.5, "mean_absolute_difference_in_changes_between_members_as_percent_of_their_mean_size": 15.4}, "optB88-vdW against rev-vdW-DF2": {"on_each_member's_sign": {"agree": 3, "disagree": 0}, "on_each_pair's_order": {"agree": 2, "disagree": 0, "too_close_to_tell": 1}, "mean_difference": -0.477, "mean_absolute_difference_as_percent_of_the_mean_size": 17.1, "mean_absolute_difference_in_changes_between_members_as_percent_of_their_mean_size": 30.8}, "BEEF-vdW against rev-vdW-DF2": {"on_each_member's_sign": {"agree": 3, "disagree": 0}, "on_each_pair's_order": {"agree": 3, "disagree": 0}, "mean_difference": 0.403, "mean_absolute_difference_as_percent_of_the_mean_size": 14.5, "mean_absolute_difference_in_changes_between_members_as_percent_of_their_mean_size": 23.1}}}, {"quantity": "the change of work function, in eV", "methods_and_checks": ["Plane-wave PAW DFT in VASP 6.6.1, at 0 K with no vibrations. rev-vdW-DF2 relaxed the structures, and r²SCAN+rVV10, optB88-vdW and BEEF-vdW are single points on those. These calculations missed our marks against measured monolayers, as their changes of work function are off by 69 to 87%, mostly too negative, and their energies are unchecked. A second, harder search of 55 random layers found a packing over 0.1 eV lower for 3 of them, by up to 0.3 eV (16%). It moved their changes of work function, which depend strongly on the packing, by about 0.14 eV (12%) on average, and by up to 1.6 eV."], "members": [{"member": "R–COOH → RCOO* + ½ H₂", "rev-vdW-DF2": 0.08, "r²SCAN+rVV10": 0.11, "optB88-vdW": 0.14, "BEEF-vdW": 0.26}, {"member": "R–PO(OH)₂ → RPO₃H* + ½ H₂", "rev-vdW-DF2": -0.54, "r²SCAN+rVV10": -0.65, "optB88-vdW": -0.52, "BEEF-vdW": -0.47}, {"member": "R–SH → RS* + ½ H₂", "rev-vdW-DF2": -0.03, "r²SCAN+rVV10": -0.04, "optB88-vdW": 0.01, "BEEF-vdW": 0.1}], "agreement": {"margin": 0.3, "all methods": {"on_each_member's_sign": {"agree": 1, "disagree": 0, "too_close_to_tell": 2}, "on_each_pair's_order": {"agree": 2, "disagree": 0, "too_close_to_tell": 1}}, "r²SCAN+rVV10 against rev-vdW-DF2": {"on_each_member's_sign": {"agree": 1, "disagree": 0, "too_close_to_tell": 2}, "on_each_pair's_order": {"agree": 2, "disagree": 0, "too_close_to_tell": 1}, "mean_difference": -0.03, "mean_absolute_difference_as_percent_of_the_mean_size": null, "mean_absolute_difference_in_changes_between_members_as_percent_of_their_mean_size": 22.6}, "optB88-vdW against rev-vdW-DF2": {"on_each_member's_sign": {"agree": 1, "disagree": 0, "too_close_to_tell": 2}, "on_each_pair's_order": {"agree": 2, "disagree": 0, "too_close_to_tell": 1}, "mean_difference": 0.04, "mean_absolute_difference_as_percent_of_the_mean_size": null, "mean_absolute_difference_in_changes_between_members_as_percent_of_their_mean_size": 6.5}, "BEEF-vdW against rev-vdW-DF2": {"on_each_member's_sign": {"agree": 1, "disagree": 0, "too_close_to_tell": 2}, "on_each_pair's_order": {"agree": 2, "disagree": 0, "too_close_to_tell": 1}, "mean_difference": 0.127, "mean_absolute_difference_as_percent_of_the_mean_size": null, "mean_absolute_difference_in_changes_between_members_as_percent_of_their_mean_size": 17.7}}}]}